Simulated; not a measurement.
{"material": "Fm-3m Co₂FeGa(100) on P4/nmm PbBrF(001)", "family": "metals on semiconductors and insulators", "design": {"substrate": "PbBrF", "film": "Co2FeGa", "fit": 1}, "method": "One abrupt interface between two stoichiometric slabs in vacuum, at 0 K, with the film strained to the substrate. Indices are on the axes of each space group's standard setting. Each crystal was relaxed beforehand in r²SCAN+rVV10 in VASP. The learned potential PET-MAD ranked its faces and endings, and with D3 chose the arrangement, and but for magnetic metals and some other magnets set the film's thinning and inner displacements and each slab's far face, which DFT holds as they are. r²SCAN+rVV10 in our DFT code (PAW, 480 eV, dipole correction) relaxed up to 6 Å on each side of the interface, and the same atoms of each slab alone, for up to three pairs of endings. The values are those of the pair with the highest work of separation less the cost of its two cuts, which is the potential's less what the bare slabs gain in DFT. Band edges are those of the unstrained bulk crystals in HSE06, plus any spin–orbit shift, lined up by the atoms' potentials in each slab's middle, and followed to the interface along any field there. The spin–orbit shifts of PbBrF are HSE06's own, on that build. They're how far the whole zone's edges move, against the mean potential, when the coupling is turned on.", "check_against_measurements": {"summary": "The barriers were compared with published measurements on 249 pairs, whatever face was measured and with a pair's two barriers related by its measured gap, and were 0.45 eV off for electrons and 0.53 for holes (root mean square), with the largest misses on wide gaps. Their differences between two substrates under one metal beat predicting none, though for electrons only narrowly without the gaps of over 5 eV, but those between two metals on one substrate didn't: they were 0.44 eV off against 0.38, though 70% of those measured at 0.2 eV or more had the right sign. The works were compared with those of 62 pairs, mostly from liquid drops on ceramics or glass and then raised by 28% (the median by which the solid metals' calculated surface energies exceed their liquids' measured surface tensions), and were 0.76 J/m² too high on average, most of all on nitrides, SiC and diamond, and their differences were worse than predicting none (1.04 against 0.54 J/m²). The dipole is unchecked. Where two metals' barriers were calculated to differ by 0.65 eV or more, the measured difference was typically a third of that, so a ranking of metals is the calculation's, and may not hold in real contacts. The 25 electron barriers that were calculated at 0.6 eV or less, with 1.5 eV or more for holes, were 0.5 eV too low on average. About a fifth of the library was added after this comparison: most of its magnets, ordered alloys and semimetals, every crystal of over 24 atoms, and those with Pr, Nd or a noble gas. Eleven electron barriers with those metals, seven of them Cr's, were then 0.77 eV off, or 0.43 without Cr on BN, which was 2.2 eV too low. Three more were stopped unfinished.", "properties": {"electron barrier": {"bar": "missed, with an error in a change of substrate of 0.63 eV, against a bar of 0.40 and 1.31 for predicting no change", "least_change_taken_as_resolved": "0.65 eV"}, "hole barrier": {"bar": "missed, with an error in a change of substrate of 0.80 eV, against a bar of 0.40 and 1.71 for predicting no change", "least_change_taken_as_resolved": "0.8 eV"}}, "failed": {"a barrier's change between two metals on one substrate": "an error of 0.44 eV, against a bar of 0.40 and 0.38 for predicting no change", "work of separation": "an error in a change of 1.04 J/m², against a bar of 0.45 and 0.54 for predicting no change"}}, "known_limit": "Against measurements of liquid metals on crystals with a gap, this method's works of separation did worse than predicting no change. They are those of ideal, clean faces, and can be many times the measured ones, above all on diamond, SiC and nitrides.", "warnings": ["r²SCAN often makes a magnetic metal's moments too large, as it may Co₂FeGa's.", "Nothing tests how far the two crystals would react in time, or whether this interface could be grown. Other faces, endings or oxygen contents can give very different values."], "caution": "Some of these results are doubtful; see the notes after them.", "substrate": {"formula": "PbBrF", "space_group": "P4/nmm", "lattice_lengths_A": [4.174, 4.174, 7.55], "face": "(001)", "cells_in_the_ending": 1, "outer_planes_before_relaxing": "Br, Pb at 1.2 Å, F₂ at 2.6 Å", "on_the_relaxed_bare_face": "each element's outermost atom lies at a depth of 0.0 Å for Br, 1.3 Å for Pb and 2.7 Å for F", "hse06_gap_eV": 3.18, "r2scan_rvv10_gap_without_spin_orbit_coupling_eV": 2.93, "spin_orbit_coupling_included": true, "bare_ionisation_energy_eV": 7.61, "bare_electron_affinity_eV": 4.43}, "film": {"formula": "Co2FeGa", "space_group": "Fm-3m", "lattice_lengths_A": [5.653, 5.653, 5.653], "face": "(100)", "cells_in_the_ending": 1, "outer_planes_before_relaxing": "Co₂, FeGa at 1.4 Å, Co₂ at 2.8 Å", "on_the_relaxed_bare_face": "each element's outermost atom lies at a depth of 0.0 Å for Co, 1.3 Å for Fe and 1.3 Å for Ga", "note": "The lattice lengths are the unstrained crystal's, and the bare levels the strained film's.", "bare_work_function_eV": 4.26}, "fit": "1 cell of Co₂FeGa(100) on 1 of PbBrF(001), with [01-1] along [100], in 17.4 Å² and 38 atoms; the film is strained by +4.4% and +4.4% in the plane and −4.9% along its normal", "values": {"electron_barrier_eV": 0.12, "hole_barrier_eV": 3.07, "work_of_separation_J_per_m2": 1.01, "shortest_distance_across_A": 2.55, "interface_dipole_eV": -0.28}, "standard_errors": {}, "definitions": {"electron_barrier_eV": "The substrate's conduction edge less the Fermi level.", "hole_barrier_eV": "The Fermi level less the substrate's valence edge.", "work_of_separation_J_per_m2": "The energy to part the interface into two relaxed slabs, with the film still strained.", "shortest_distance_across_A": "The shortest distance between an atom of the substrate and one of the film.", "interface_dipole_eV": "How far joining raises the film's levels against the substrate's, from where a common vacuum level puts them."}, "search": ["the learned potential PET-MAD, with D3's dispersion, relaxed 32 placings of 2 pairs of endings, and has a work of separation of 0.90 J/m² for this one", "PbBrF ends, before relaxing and in one cell of its face, in Br, Pb at 1.2 Å, F₂ at 2.6 Å", "Co₂FeGa ends, before relaxing and in one cell of its face, in Co₂, FeGa at 1.4 Å, Co₂ at 2.8 Å", "the potential has no spin, and was given Ni in place of Co and Cr in place of Fe", "in the search, magnetic Co₂FeGa kept its bulk's structure throughout"], "other_endings": null, "bonding": "shortest distance across 2.55 Å (Co–Br, the film's atom first); contacts within 1.17 times their covalent radii and 0.7 Å of both atoms' shortest: Co–Br 11.5 per nm² at 2.55–2.59 Å", "magnetism": ["bulk Co₂FeGa is ferromagnetic, with 1.2 µB on Co and 2.9 µB on Fe and 5.1 µB for each formula unit, which came lowest from 10 collinear starts in VASP's r²SCAN before it was relaxed, by 144 meV for each magnetic atom; longer and non-collinear orders weren't tried, and the real crystal's may differ", "in our DFT code's spheres, which differ from VASP's, its magnetic atoms nearest the interface have 1.8 to 1.9 µB on Co, against 1.8 to 2.0 µB on Co at the bare face; inside the slab they have 3.0 µB on Fe and 1.4 µB on Co", "with spins started as in the bulk, the joined cell has 28.8 µB, and its parts 29.1"], "moments_of_the_structures_atoms_bohr_magnetons": [0.0, -0.0, -0.0, -0.0, 0.0, -0.0, -0.0, -0.0, -0.0, -0.0, -0.0, -0.0, -0.0, -0.0, -0.01, -0.0, -0.02, 0.02, 3.28, -0.05, 1.62, 1.62, 2.98, -0.06, 1.42, 1.42, 2.97, -0.07, 1.41, 1.41, 2.99, -0.06, 1.49, 1.49, 2.96, -0.06, 1.78, 1.9], "structure": {"cell_A": [[4.174, 0.0, 0.0], [0.0, 4.174, 0.0], [0.0, 0.0, 48.0]], "symbols": "Br Pb F F Pb Br Br Pb F F Pb Br Br Pb F F Pb Br Fe Ga Co Co Fe Ga Co Co Fe Ga Co Co Fe Ga Co Co Fe Ga Co Co", "substrate_atoms": 18, "positions_from_the_learned_potential_A": [[2.09, 0.01, 6.79], [4.17, 2.08, 8.07], [0.0, 0.0, 9.53], [2.09, 2.09, 9.53], [2.09, 0.0, 10.99], [0.0, 2.09, 12.2], [2.09, 0.0, 14.46], [0.0, 2.09, 15.65], [0.0, 0.0, 17.1], [2.09, 2.09, 17.1], [2.09, 0.0, 18.56], [0.0, 2.09, 19.75], [2.09, 0.0, 22.01], [4.16, 2.08, 23.16], [4.16, 4.17, 24.66], [2.08, 2.08, 24.67], [2.07, 0.0, 26.11], [4.16, 2.09, 27.21], [3.17, 3.07, 41.21], [1.09, 0.98, 41.21], [1.09, 3.07, 39.86], [3.17, 0.98, 39.86], [1.09, 0.98, 38.52], [3.17, 3.07, 38.52], [3.17, 0.98, 37.18], [1.09, 3.07, 37.18], [3.17, 3.07, 35.83], [1.09, 0.98, 35.83], [1.09, 3.07, 34.49], [3.17, 0.98, 34.49], [1.09, 0.98, 33.14], [3.17, 3.07, 33.14], [3.17, 0.98, 31.8], [1.09, 3.07, 31.8], [3.17, 3.07, 30.45], [1.09, 0.98, 30.45], [1.09, 3.07, 29.11], [3.17, 0.98, 29.11]], "relaxed_positions_A": [[2.09, 0.01, 6.79], [4.17, 2.08, 8.07], [0.0, 0.0, 9.53], [2.09, 2.09, 9.53], [2.09, 0.0, 10.99], [0.0, 2.09, 12.2], [2.09, 0.0, 14.46], [0.0, 2.09, 15.65], [0.0, 0.0, 17.1], [2.09, 2.09, 17.1], [2.09, 0.0, 18.56], [0.0, 2.09, 19.75], [2.09, 0.0, 22.01], [4.18, 2.08, 23.19], [4.17, 4.16, 24.65], [2.1, 2.09, 24.66], [2.09, -0.0, 26.08], [4.19, 2.09, 27.27], [3.1, 3.12, 41.35], [1.01, 1.03, 41.35], [1.01, 3.12, 40.0], [3.1, 1.03, 40.0], [1.01, 1.03, 38.66], [3.1, 3.12, 38.66], [3.1, 1.03, 37.31], [1.01, 3.12, 37.31], [3.1, 3.12, 35.97], [1.01, 1.03, 35.97], [1.01, 3.12, 34.63], [3.1, 1.03, 34.63], [1.01, 1.03, 33.27], [3.11, 3.11, 33.28], [3.08, 1.02, 31.89], [1.04, 3.12, 31.89], [3.16, 3.1, 30.58], [0.93, 1.05, 30.56], [1.21, 3.18, 29.23], [2.9, 0.93, 29.18]], "largest_force_eV_per_A": 0.065}, "notes_on_the_results": {"warnings": ["The comparison with measurements had no search of the whole zone, and took every spin–orbit shift from r²SCAN, so it doesn't test how the edges of PbBrF are found here."], "why_null": "Values of other_endings that aren't known to be sound are left out."}, "run_times": ["structure search with the learned potential PET-MAD and D3 (38 atoms): 86 s on 16 vCPUs (AMD EPYC).", "r²SCAN+rVV10 potentials and edges of a bulk crystal in our DFT code (6 atoms): 6 s on 16 vCPUs (AMD EPYC).", "HSE06 band edges of a bulk crystal in our DFT code (6 atoms): 7 s on 16 vCPUs (AMD EPYC).", "r²SCAN+rVV10 relaxation of a slab in our DFT code, 5 runs (18 to 38 atoms): 13 to 1,885 s each on 16 vCPUs (AMD EPYC, Intel Xeon).", "r²SCAN+rVV10 single point of a slab in our DFT code, 5 runs (18 to 38 atoms): 23 to 227 s each on 16 vCPUs (AMD EPYC, Intel Xeon).", "HSE06 band edges of PbBrF, at listed points and over the zone, in our DFT code (6 atoms): 11 s on 16 vCPUs (AMD EPYC).", "HSE06 band edges of PbBrF over the zone, without and with spin–orbit coupling, each started from r²SCAN, in our DFT code (6 atoms): 114 s on 16 vCPUs (Intel Xeon)."]}